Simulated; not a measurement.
{"material": "P2₁/c XeF₄(10-2) on I4/m Ba₂CaWO₆(112)", "family": "junctions of semiconductors and insulators", "design": {"substrate": "Ba2CaWO6", "film": "XeF4", "fit": 1}, "method": "One abrupt interface between two stoichiometric slabs in vacuum, at 0 K, with the film strained to the substrate. Indices are on the axes of each space group's standard setting. Each crystal was relaxed beforehand in r²SCAN+rVV10 in VASP. The learned potential PET-MAD ranked its faces and endings, and with D3 chose the arrangement, and but for magnetic metals and some other magnets set the film's thinning and inner displacements and each slab's far face, which DFT holds as they are. r²SCAN+rVV10 in our DFT code (PAW, 480 eV, dipole correction) relaxed up to 6 Å on each side of the interface, and the same atoms of each slab alone, for up to three pairs of endings. The values are those of the pair with the highest work of separation less the cost of its two cuts, which is the potential's less what the bare slabs gain in DFT. Band edges are those of the unstrained bulk crystals in HSE06, plus any spin–orbit shift from r²SCAN in VASP, lined up by the atoms' potentials in each slab's middle, and followed to the interface along any field there.", "check_against_measurements": {"summary": "The valence offsets were compared with published measurements on 103 pairs, whatever face was measured, and the conduction offsets on 40, many of them derived from measured gaps. They were 0.91 and 0.93 eV off (root mean square). Half of the valence offsets were within 0.38 eV, but 19 missed by over 1 eV, and the worst by 3.9 eV. Sorted afterwards, those with a face that is said to be made neutral by a partly filled plane, or with a warning of a field, did no better than predicting no change, and those with a gap of over 6 eV were about 1.2 eV off. The work and the dipole are unchecked. About a fifth of the library was added after this comparison: most of its magnets, ordered alloys and semimetals, every crystal of over 24 atoms, and those with Pr, Nd or a noble gas.", "properties": {"valence offset": {"bar": "missed, with a mean error in a change of 0.92 eV, against a bar of 0.35 and 1.76 for predicting no change", "least_change_taken_as_resolved": "0.95 eV"}, "conduction offset": {"bar": "missed, with a mean error in a change of 0.70 eV, against a bar of 0.35 and 1.42 for predicting no change", "least_change_taken_as_resolved": "0.95 eV"}}}, "known_limit": "Our DFT code often warns that a k-mesh, which is shifted off Γ, lacks the crystal's symmetry. For 107 bulk crystals with that warning, the HSE06 gaps were within 0.1 eV of VASP's. Its effect on the slabs is untested.", "warnings": ["Nothing tests how far the two crystals would react in time, or whether this interface could be grown. Other faces, endings or oxygen contents can give very different values."], "caution": "Some of these results are doubtful; see the notes after them.", "substrate": {"formula": "Ba2CaWO6", "space_group": "I4/m", "lattice_lengths_A": [5.925, 5.925, 8.382], "face": "(112)", "cells_in_the_ending": 1, "outer_planes_before_relaxing": "O₂, Ba₂CaWO₂ at 1.6 Å, O₄ at 3.1 Å (the cut goes through a plane of O₄, and leaves it partly filled, with O₂)", "on_the_relaxed_bare_face": "each element's outermost atom lies at a depth of 0.0 Å for O, 0.9 Å for Ca, 1.0 Å for Ba and 1.3 Å for W", "hse06_gap_eV": 4.25, "r2scan_rvv10_gap_without_spin_orbit_coupling_eV": 3.27, "spin_orbit_coupling_included": true, "bare_ionisation_energy_eV": 7.08, "bare_electron_affinity_eV": 2.84}, "film": {"formula": "XeF4", "space_group": "P2_1/c", "lattice_lengths_A": [4.811, 5.646, 6.76], "face": "(10-2)", "cells_in_the_ending": 1, "outer_planes_before_relaxing": "F₂, F₂ at 1.4 Å, Xe₂ at 1.9 Å, F₂ at 2.3 Å", "on_the_relaxed_bare_face": "each element's outermost atom lies at a depth of 0.0 Å for F and 1.8 Å for Xe", "note": "The lattice lengths are the unstrained crystal's, and the bare levels the strained film's.", "hse06_gap_eV": 4.65, "r2scan_rvv10_gap_without_spin_orbit_coupling_eV": 3.49, "spin_orbit_coupling_included": true, "bare_ionisation_energy_eV": 9.92, "bare_electron_affinity_eV": 5.27}, "fit": "1 cell of XeF₄(10-2) on 1 of Ba₂CaWO₆(112), with [010] along [11-1], in 49.7 Å² and 130 atoms; the film is strained by +5.0% and +2.4% in the plane and −2.5% along its normal", "values": {"valence_offset_eV": -0.45, "conduction_offset_eV": -0.04, "work_of_separation_J_per_m2": 2.14, "shortest_distance_across_A": 1.91, "interface_dipole_eV": 2.39, "alignment": "between types I and II, as the two conduction edges are nearly level"}, "standard_errors": {}, "definitions": {"valence_offset_eV": "The film's valence edge less the substrate's.", "conduction_offset_eV": "The film's conduction edge less the substrate's.", "work_of_separation_J_per_m2": "The energy to part the interface into two relaxed slabs, with the film still strained.", "shortest_distance_across_A": "The shortest distance between an atom of the substrate and one of the film.", "interface_dipole_eV": "How far joining raises the film's levels against the substrate's, from where a common vacuum level puts them."}, "search": ["the learned potential PET-MAD, with D3's dispersion, relaxed 32 placings of 2 pairs of endings, and has a work of separation of 2.24 J/m² for this one", "Ba₂CaWO₆ ends, before relaxing and in one cell of its face, in O₂, Ba₂CaWO₂ at 1.6 Å, O₄ at 3.1 Å (the cut goes through a plane of O₄, and leaves it partly filled, with O₂)", "XeF₄ ends, before relaxing and in one cell of its face, in F₂, F₂ at 1.4 Å, Xe₂ at 1.9 Å, F₂ at 2.3 Å"], "other_endings": ["in the same DFT with Ba₂CaWO₆ ending in O₂, Ba₂CaWO₂ at 1.4 Å, O₄ at 2.8 Å (the cut goes through a plane of O₄, and leaves it partly filled, with O₂), which ranks 0.64 J/m² behind: valence offset −1.41 eV, conduction offset −1.01 eV, dipole +1.99 eV and work of separation 1.46 J/m², with a bare ionisation energy of 6.52 eV for Ba₂CaWO₆ and Xe–O nearest across (its joined cell's furthest atom, of F, moved 3.80 Å; less sure, for a field in a slab, next to no gap in the joined cell, a rearranged joined cell and the start of a reaction or of mixing)"], "bonding": "shortest distance across 1.91 Å (Xe–O, the film's atom first); contacts within 1.17 times their covalent radii and 0.7 Å of both atoms' shortest: Xe–O 4.0 per nm² at 1.91–1.97 Å, F–W 2.0 per nm² at 2.05 Å, F–Ca 2.0 per nm² at 2.12 Å, F–Ba 12.1 per nm² at 2.52–2.75 Å", "structure": {"cell_A": [[5.926, 0.0, 0.0], [0.0, 8.379, 0.0], [0.0, 0.0, 53.76]], "symbols": "O O O Ba Ba Ca W O O O O O O Ba Ba Ca W O O O O O O Ba Ba Ca W O O O O O O Ba Ba Ca W O O O O O O Ba Ba Ca W O O O O O O Ba Ba Ca W O O O O O O Ba Ba Ca W O O O F F F F Xe Xe F F F F F F F F Xe Xe F F F F F F F F Xe Xe F F F F F F F F Xe Xe F F F F F F F F Xe Xe F F F F F F F F Xe Xe F F F F", "substrate_atoms": 70, "positions_from_the_learned_potential_A": [[2.26, 8.37, 6.66], [4.61, 4.2, 6.71], [0.14, 2.3, 7.84], [3.06, 6.35, 7.69], [3.06, 2.01, 7.69], [0.29, 8.37, 7.59], [5.86, 4.18, 8.01], [0.15, 6.07, 7.86], [4.9, 4.18, 9.53], [1.76, 4.17, 8.62], [4.31, 8.37, 9.32], [1.52, 0.03, 9.48], [2.95, 6.45, 10.7], [5.92, 1.96, 10.82], [0.0, 6.4, 10.82], [2.94, 4.19, 10.71], [2.96, 8.37, 10.69], [3.02, 1.92, 10.76], [1.61, 8.38, 12.1], [4.33, 8.32, 12.1], [1.36, 4.19, 12.34], [4.57, 4.24, 12.34], [5.89, 2.27, 13.66], [2.97, 6.28, 13.7], [2.97, 2.09, 13.7], [0.0, -0.0, 13.7], [0.0, 4.19, 13.7], [0.04, 6.11, 13.74], [4.57, 4.19, 15.06], [1.36, 4.14, 15.06], [4.32, -0.0, 15.31], [1.61, 0.05, 15.31], [2.93, 6.46, 16.63], [0.0, 2.09, 16.66], [0.0, 6.28, 16.66], [2.97, 4.19, 16.66], [2.97, -0.0, 16.66], [3.0, 1.92, 16.7], [1.61, -0.0, 18.02], [4.32, 8.32, 18.02], [1.36, 4.19, 18.27], [4.57, 4.24, 18.27], [5.89, 2.27, 19.59], [2.96, 6.28, 19.63], [2.96, 2.09, 19.63], [0.0, -0.0, 19.63], [0.0, 4.19, 19.63], [0.04, 6.11, 19.67], [4.57, 4.19, 20.99], [1.36, 4.14, 20.99], [4.32, -0.0, 21.23], [1.61, 0.05, 21.23], [2.9, 6.46, 22.5], [5.91, 2.01, 22.54], [5.92, 6.4, 22.53], [2.99, 4.19, 22.58], [2.95, 0.0, 22.65], [3.04, 1.91, 22.59], [1.52, 0.03, 23.89], [4.29, 8.28, 23.99], [1.58, 4.09, 24.35], [4.77, 4.29, 23.99], [5.77, 2.33, 25.49], [2.94, 6.34, 26.0], [3.01, 2.07, 25.96], [0.01, 8.38, 25.62], [0.07, 4.18, 25.35], [0.12, 6.04, 25.55], [1.38, 4.05, 26.97], [4.35, 8.25, 27.17], [4.12, 8.09, 47.1], [1.18, 3.95, 47.07], [0.2, 1.66, 45.72], [5.03, 5.82, 45.7], [4.05, 7.47, 45.24], [1.2, 3.29, 45.23], [2.21, 4.91, 44.69], [3.07, 0.75, 44.76], [4.31, 3.17, 43.89], [0.97, 7.38, 43.89], [3.96, 6.87, 43.36], [1.28, 2.65, 43.36], [0.14, 5.1, 42.48], [5.1, 0.9, 42.47], [4.13, 2.56, 42.0], [1.12, 6.75, 42.0], [2.11, 0.03, 41.55], [3.17, 4.23, 41.57], [4.27, 6.78, 40.61], [1.01, 2.6, 40.61], [3.96, 1.91, 40.14], [1.29, 6.1, 40.14], [0.25, 0.24, 39.2], [5.02, 4.42, 39.21], [4.12, 6.12, 38.75], [1.15, 1.95, 38.75], [2.04, 3.65, 38.3], [3.24, 7.84, 38.3], [4.27, 1.96, 37.37], [1.01, 6.16, 37.37], [3.96, 5.47, 36.9], [1.29, 1.28, 36.9], [0.25, 3.8, 35.96], [5.02, 7.98, 35.97], [4.12, 1.31, 35.51], [1.15, 5.51, 35.51], [2.04, 7.21, 35.06], [3.24, 3.02, 35.06], [4.27, 5.52, 34.13], [1.01, 1.35, 34.13], [3.96, 0.65, 33.66], [1.29, 4.84, 33.66], [0.25, 7.42, 32.67], [5.07, 3.25, 32.66], [4.08, 4.92, 32.25], [1.14, 0.76, 32.25], [2.03, 2.46, 31.77], [3.08, 6.57, 31.82], [4.16, 0.69, 31.03], [0.93, 4.87, 30.84], [3.92, 4.35, 30.34], [1.26, 0.23, 30.31], [0.16, 2.67, 29.11], [5.07, 6.86, 29.45], [4.21, 0.23, 29.07], [1.1, 4.4, 28.92], [2.17, 6.13, 28.56], [3.3, 2.03, 28.56], [1.74, 0.08, 26.86], [4.46, 4.26, 26.72]], "relaxed_positions_A": [[2.26, 8.37, 6.66], [4.61, 4.2, 6.71], [0.14, 2.3, 7.84], [3.06, 6.35, 7.69], [3.06, 2.01, 7.69], [0.29, 8.37, 7.59], [5.86, 4.18, 8.01], [0.15, 6.07, 7.86], [4.9, 4.18, 9.53], [1.76, 4.17, 8.62], [4.31, 8.37, 9.32], [1.52, 0.03, 9.48], [2.95, 6.45, 10.7], [5.92, 1.96, 10.82], [0.0, 6.4, 10.82], [2.94, 4.19, 10.71], [2.96, 8.37, 10.69], [3.02, 1.92, 10.76], [1.61, 8.38, 12.1], [4.33, 8.32, 12.1], [1.36, 4.19, 12.34], [4.57, 4.24, 12.34], [5.89, 2.27, 13.66], [2.97, 6.28, 13.7], [2.97, 2.09, 13.7], [0.0, 0.0, 13.7], [0.0, 4.19, 13.7], [0.04, 6.11, 13.74], [4.57, 4.19, 15.06], [1.36, 4.14, 15.06], [4.32, 0.0, 15.31], [1.61, 0.05, 15.31], [2.93, 6.46, 16.63], [0.0, 2.09, 16.66], [0.0, 6.28, 16.66], [2.97, 4.19, 16.66], [2.97, 0.0, 16.66], [3.0, 1.92, 16.7], [1.61, 0.0, 18.02], [4.32, 8.32, 18.02], [1.36, 4.19, 18.27], [4.57, 4.24, 18.27], [5.89, 2.27, 19.59], [2.96, 6.28, 19.63], [2.96, 2.09, 19.63], [0.0, 0.0, 19.63], [0.0, 4.19, 19.63], [0.04, 6.11, 19.67], [4.57, 4.19, 20.99], [1.36, 4.14, 20.99], [4.32, 0.0, 21.23], [1.61, 0.05, 21.23], [2.91, 6.45, 22.51], [5.91, 2.0, 22.51], [5.91, 6.39, 22.5], [2.98, 4.19, 22.57], [2.95, -0.01, 22.64], [3.04, 1.91, 22.63], [1.52, 0.01, 23.89], [4.28, 8.26, 24.0], [1.59, 4.11, 24.35], [4.76, 4.3, 23.99], [5.8, 2.31, 25.44], [2.96, 6.32, 25.89], [3.0, 2.05, 25.84], [0.01, 8.36, 25.63], [0.06, 4.18, 25.34], [0.12, 6.02, 25.58], [1.36, 3.99, 26.99], [4.36, 8.22, 27.18], [4.09, 8.21, 47.04], [1.16, 4.08, 47.01], [0.17, 1.79, 45.66], [5.01, 5.95, 45.64], [4.02, 7.6, 45.18], [1.17, 3.42, 45.17], [2.18, 5.04, 44.63], [3.04, 0.88, 44.7], [4.29, 3.3, 43.83], [0.94, 7.51, 43.83], [3.93, 7.0, 43.3], [1.25, 2.78, 43.3], [0.12, 5.23, 42.42], [5.08, 1.03, 42.41], [4.11, 2.69, 41.95], [1.1, 6.88, 41.95], [2.08, 0.16, 41.49], [3.14, 4.36, 41.51], [4.24, 6.91, 40.55], [0.99, 2.73, 40.55], [3.93, 2.04, 40.08], [1.27, 6.23, 40.09], [0.23, 0.37, 39.14], [4.99, 4.54, 39.15], [4.1, 6.25, 38.7], [1.12, 2.08, 38.69], [2.02, 3.78, 38.24], [3.22, 7.97, 38.24], [4.24, 2.09, 37.31], [0.99, 6.29, 37.31], [3.93, 5.6, 36.84], [1.27, 1.41, 36.84], [0.23, 3.93, 35.9], [4.99, 8.11, 35.91], [4.1, 1.44, 35.46], [1.12, 5.64, 35.45], [2.02, 7.34, 35.0], [3.22, 3.15, 35.0], [4.24, 5.65, 34.07], [0.99, 1.47, 34.07], [3.93, 0.78, 33.6], [1.27, 4.97, 33.6], [0.22, 7.52, 32.69], [5.04, 3.33, 32.68], [4.08, 4.99, 32.23], [1.12, 0.83, 32.22], [2.0, 2.5, 31.71], [3.11, 6.61, 31.75], [4.14, 0.73, 31.01], [0.92, 4.94, 30.81], [3.92, 4.37, 30.35], [1.25, 0.23, 30.34], [0.16, 2.72, 29.15], [5.03, 6.89, 29.47], [4.2, 0.25, 29.04], [1.11, 4.41, 28.89], [2.14, 6.12, 28.48], [3.29, 2.02, 28.49], [1.78, 0.06, 26.8], [4.45, 4.22, 26.7]], "largest_force_eV_per_A": 0.068}, "notes_on_the_results": {"warnings": ["Ba₂CaWO₆'s bare levels, and so the dipole, are those of its partly filled plane, and may be far from a real surface's. So may the line-up, where the crystals hardly bond.", "The joined cell has rearranged, moving an atom of F in XeF₄ by 2.8 Å, and another search could end elsewhere.", "The crystals have begun to react or mix, and the values include that. These atoms have lost at least half of their shortest bonds to their own crystal, and are bonded to the other: 1 F of XeF₄ (from Xe to Ca) and 1 F of XeF₄ (from Xe to W)."]}, "run_times": ["structure search with the learned potential PET-MAD and D3 (130 atoms): 689 s on 16 vCPUs (AMD EPYC).", "r²SCAN+rVV10 potentials and edges of a bulk crystal in our DFT code, 2 runs (10 atoms): 11 to 16 s each on 16 vCPUs (AMD EPYC, Intel Xeon).", "HSE06 band edges of a bulk crystal in our DFT code, 2 runs (10 atoms): 10 to 11 s each on 16 vCPUs (AMD EPYC).", "r²SCAN+rVV10 relaxation of a slab in our DFT code, 5 runs (60 to 130 atoms): 106 to 776 s each on 16 vCPUs (Intel Xeon).", "r²SCAN+rVV10 single point of a slab in our DFT code, 5 runs (60 to 130 atoms): 55 to 480 s each on 16 vCPUs (Intel Xeon)."]}